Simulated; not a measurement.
{"material": "amorphous Si₅₇Ta₄₃ oxynitride with 11% N", "family": "silicate, aluminate and oxynitride glasses", "design": {"Al": 0, "Mg": 0, "Sr": 0, "La": 0, "Y": 0, "Sc": 0, "Ta": 43, "Ti": 0, "nitrogen": 11}, "nominal_atomic_percent": {"Si": 18.39, "Ta": 13.87, "O": 60.29, "N": 7.45}, "method": "One small cell of this glass, which a learned potential quenched from the melt. r²SCAN in the DFT code relaxed the atoms without spin, in a cell whose volume the potential had set, and HSE06 was run on the result. A gap lies between a cell's highest filled and lowest empty levels at Γ, so tail and defect states count. The formation energy is from the elements' crystals and O₂ and N₂ molecules, with no correction. The quench is many orders of magnitude faster than any real melt's, and the glass has no hydrogen or pores, so a deposited film may be denser or lighter. This composition may crystallise, unmix or lose nitrogen when it is really melted.", "check_against_measurements": "None of these values has been checked against measurements.", "atoms_in_the_cell": {"N": 6, "O": 51, "Si": 15, "Ta": 12}, "shows_crystalline_order": false, "formation_energy_ev_per_atom": -2.693, "r2scan_gap_ev": 3.352, "hse06_gap_ev": 4.285, "relaxation": {"converged": true, "steps": 9, "energy_change_ev": -0.404, "largest_force_left_ev_per_angstrom": 0.056}, "structure_from_the_learned_potential": {"cubic_cell_side_angstrom": 10.901, "positions_angstrom": {"N": [[7.865, 1.51, 6.113], [6.093, 6.753, 4.824], [9.875, 0.074, 5.446], [6.633, 1.56, 3.354], [5.608, 9.264, 10.878], [3.99, 5.494, 5.736]], "O": [[0.717, 3.647, 4.228], [9.182, 2.691, 4.007], [9.224, 4.462, 10.709], [7.0, 9.032, 8.572], [7.945, 0.641, 8.682], [1.206, 9.307, 4.967], [5.134, 3.202, 1.553], [4.309, 4.314, 8.274], [0.87, 0.8, 0.337], [3.32, 10.859, 10.776], [9.57, 5.182, 3.425], [1.364, 0.163, 6.776], [8.462, 10.087, 0.15], [10.436, 3.325, 1.83], [8.026, 8.2, 5.967], [8.786, 7.674, 3.464], [0.357, 7.014, 4.093], [6.47, 8.181, 2.319], [10.849, 9.228, 0.282], [9.668, 9.745, 7.845], [9.591, 0.277, 2.601], [1.558, 5.643, 7.679], [6.024, 2.323, 7.985], [7.73, 3.326, 1.534], [5.426, 2.915, 5.587], [4.443, 7.107, 1.072], [5.501, 0.397, 5.973], [3.798, 7.737, 7.071], [6.966, 6.839, 0.18], [7.327, 10.213, 4.137], [1.143, 0.957, 4.218], [2.16, 2.575, 6.425], [1.286, 8.797, 2.398], [5.84, 0.823, 10.781], [2.917, 7.553, 4.009], [10.455, 6.946, 1.579], [6.353, 4.321, 3.533], [3.667, 6.513, 9.55], [2.084, 1.533, 8.979], [8.701, 6.65, 8.664], [5.128, 9.124, 4.545], [2.875, 2.448, 0.455], [3.728, 1.217, 4.231], [9.296, 1.719, 0.117], [4.699, 10.65, 2.181], [6.67, 4.416, 9.519], [2.967, 3.415, 2.969], [1.848, 7.242, 0.338], [3.15, 4.944, 0.804], [10.675, 1.941, 7.697], [6.62, 4.774, 7.005]], "Si": [[5.835, 7.872, 0.887], [5.85, 3.914, 8.189], [3.255, 6.439, 0.196], [0.648, 10.761, 5.326], [10.253, 3.72, 3.405], [9.168, 3.159, 0.827], [1.449, 8.17, 3.876], [6.207, 1.762, 6.453], [4.771, 10.638, 0.564], [6.449, 3.044, 2.511], [2.286, 1.191, 10.565], [1.397, 1.619, 7.523], [9.997, 6.691, 3.128], [0.675, 8.043, 1.078], [3.548, 3.517, 1.447]], "Ta": [[8.51, 0.931, 4.218], [5.735, 4.817, 5.281], [9.249, 0.749, 7.256], [7.03, 10.444, 9.966], [3.279, 5.896, 7.725], [4.301, 7.455, 5.286], [8.468, 8.339, 7.708], [7.109, 8.271, 4.091], [10.077, 0.071, 0.827], [7.937, 5.636, 10.056], [2.249, 2.456, 4.481], [5.309, 0.209, 3.984]]}}, "structure_relaxed_by_dft": {"cubic_cell_side_angstrom": 10.901, "positions_angstrom": {"N": [[7.946, 1.51, 6.112], [6.119, 6.794, 4.912], [9.929, 0.041, 5.44], [6.672, 1.586, 3.396], [5.641, 9.281, 10.889], [3.954, 5.482, 5.642]], "O": [[0.753, 3.645, 4.204], [9.254, 2.638, 3.944], [9.152, 4.459, 10.68], [7.017, 9.033, 8.581], [8.024, 0.614, 8.654], [1.323, 9.346, 4.962], [5.146, 3.146, 1.526], [4.206, 4.195, 8.203], [0.875, 0.764, 0.36], [3.309, 10.832, 10.786], [9.569, 5.176, 3.504], [1.383, 0.166, 6.813], [8.389, 10.161, 0.197], [10.435, 3.411, 1.795], [7.978, 8.316, 5.989], [8.755, 7.639, 3.514], [0.334, 7.066, 4.154], [6.428, 8.108, 2.324], [10.759, 9.177, 0.29], [9.666, 9.681, 7.867], [9.678, 0.242, 2.592], [1.576, 5.569, 7.63], [6.086, 2.32, 7.979], [7.73, 3.324, 1.558], [5.566, 2.966, 5.603], [4.415, 7.116, 1.038], [5.556, 0.411, 5.98], [3.705, 7.708, 6.999], [6.958, 6.83, 0.159], [7.349, 10.211, 4.095], [1.21, 1.009, 4.268], [2.188, 2.588, 6.453], [1.236, 8.804, 2.391], [5.802, 0.836, 10.718], [2.909, 7.528, 3.937], [10.455, 6.907, 1.638], [6.29, 4.371, 3.491], [3.599, 6.454, 9.53], [2.103, 1.542, 9.006], [8.64, 6.58, 8.639], [5.129, 9.147, 4.53], [2.861, 2.427, 0.5], [3.769, 1.257, 4.265], [9.304, 1.731, 0.128], [4.751, 10.724, 2.166], [6.528, 4.422, 9.536], [3.028, 3.437, 2.996], [1.817, 7.217, 0.356], [3.159, 4.927, 0.812], [10.704, 1.947, 7.712], [6.522, 4.868, 7.057]], "Si": [[5.823, 7.862, 0.855], [5.772, 3.9, 8.155], [3.225, 6.416, 0.188], [0.711, 10.773, 5.347], [10.287, 3.734, 3.385], [9.155, 3.172, 0.825], [1.453, 8.189, 3.864], [6.269, 1.77, 6.441], [4.774, 10.638, 0.554], [6.435, 3.072, 2.528], [2.287, 1.177, 10.59], [1.427, 1.629, 7.547], [9.998, 6.685, 3.187], [0.636, 8.019, 1.091], [3.563, 3.508, 1.467]], "Ta": [[8.506, 0.936, 4.219], [5.714, 4.872, 5.268], [9.334, 0.709, 7.216], [7.029, 10.518, 9.936], [3.273, 5.856, 7.712], [4.261, 7.465, 5.254], [8.449, 8.31, 7.713], [7.08, 8.276, 4.086], [10.075, 0.056, 0.825], [7.85, 5.601, 10.009], [2.295, 2.507, 4.519], [5.306, 0.22, 4.0]]}}, "run_times": ["a learned potential's quench at 7 K/ps in LAMMPS, 4 melts to a run, 4 runs (403 atoms): 3,214 to 3,828 s each on 4 vCPUs (AMD EPYC).", "a learned potential's quench of 6 small cells in LAMMPS (84 atoms): 272 s on 4 vCPUs (AMD EPYC).", "r²SCAN relaxation, 6 runs (77 to 84 atoms): 51 to 105 s each on 16 vCPUs (Intel Xeon).", "r²SCAN single point, 6 runs (77 to 84 atoms): 8 to 19 s each on 16 vCPUs (Intel Xeon).", "HSE06 single point, 6 runs (77 to 84 atoms): 23 to 43 s each on 16 vCPUs (Intel Xeon)."]}